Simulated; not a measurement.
{"material": "Pnma SnSe(100) on I-42d AgGaSe₂(101)", "family": "junctions of semiconductors and insulators", "design": {"substrate": "AgGaSe2", "film": "SnSe", "fit": 1}, "method": "One abrupt interface between two stoichiometric slabs in vacuum, at 0 K, with the film strained to the substrate. Indices are on the axes of each space group's standard setting. Each crystal was relaxed beforehand in r²SCAN+rVV10 in VASP. The learned potential PET-MAD ranked its faces and endings, and with D3 chose the arrangement, and but for magnetic metals and some other magnets set the film's thinning and inner displacements and each slab's far face, which DFT holds as they are. r²SCAN+rVV10 in our DFT code (PAW, 480 eV, dipole correction) relaxed up to 6 Å on each side of the interface, and the same atoms of each slab alone, for up to three pairs of endings. The values are those of the pair with the highest work of separation less the cost of its two cuts, which is the potential's less what the bare slabs gain in DFT. Band edges are those of the unstrained bulk crystals in HSE06, plus any spin–orbit shift from r²SCAN in VASP, lined up by the atoms' potentials in each slab's middle, and followed to the interface along any field there.", "check_against_measurements": {"summary": "The valence offsets were compared with published measurements on 103 pairs, whatever face was measured, and the conduction offsets on 40, many of them derived from measured gaps. They were 0.91 and 0.93 eV off (root mean square). Half of the valence offsets were within 0.38 eV, but 19 missed by over 1 eV, and the worst by 3.9 eV. Sorted afterwards, those with a face that is said to be made neutral by a partly filled plane, or with a warning of a field, did no better than predicting no change, and those with a gap of over 6 eV were about 1.2 eV off. The work and the dipole are unchecked. About a fifth of the library was added after this comparison: most of its magnets, ordered alloys and semimetals, every crystal of over 24 atoms, and those with Pr, Nd or a noble gas.", "properties": {"valence offset": {"bar": "missed, with a mean error in a change of 0.92 eV, against a bar of 0.35 and 1.76 for predicting no change", "least_change_taken_as_resolved": "0.95 eV"}, "conduction offset": {"bar": "missed, with a mean error in a change of 0.70 eV, against a bar of 0.35 and 1.42 for predicting no change", "least_change_taken_as_resolved": "0.95 eV"}}}, "known_limit": "Our DFT code often warns that a k-mesh, which is shifted off Γ, lacks the crystal's symmetry. For 107 bulk crystals with that warning, the HSE06 gaps were within 0.1 eV of VASP's. Its effect on the slabs is untested.", "warnings": ["Nothing tests how far the two crystals would react in time, or whether this interface could be grown. Other faces, endings or oxygen contents can give very different values."], "substrate": {"formula": "AgGaSe2", "space_group": "I-42d", "lattice_lengths_A": [5.982, 5.982, 10.955], "face": "(101)", "cells_in_the_ending": 1, "outer_planes_before_relaxing": "Ag, Se at 0.7 Å, Ag at 1.3 Å, Se at 2.1 Å", "on_the_relaxed_bare_face": "each element's outermost atom lies at a depth of 0.0 Å for Se, 0.5 Å for Ag and 2.2 Å for Ga", "hse06_gap_eV": 1.39, "r2scan_rvv10_gap_without_spin_orbit_coupling_eV": 0.83, "spin_orbit_coupling_included": true, "bare_ionisation_energy_eV": 5.78, "bare_electron_affinity_eV": 4.39}, "film": {"formula": "SnSe", "space_group": "Pnma", "lattice_lengths_A": [11.486, 4.112, 4.608], "face": "(100)", "cells_in_the_ending": 1, "outer_planes_before_relaxing": "Sn, Se at 0.3 Å, Se at 2.7 Å", "on_the_relaxed_bare_face": "each element's outermost atom lies at a depth of 0.0 Å for Sn and 0.3 Å for Se", "note": "The lattice lengths are the unstrained crystal's, and the bare levels the strained film's.", "hse06_gap_eV": 0.98, "r2scan_rvv10_gap_without_spin_orbit_coupling_eV": 0.84, "spin_orbit_coupling_included": true, "bare_ionisation_energy_eV": 4.72, "bare_electron_affinity_eV": 3.74}, "fit": "6 cells of SnSe(100) on 3 of AgGaSe₂(101), with [01-1] along [010], in 112.0 Å² and 216 atoms; the film is strained by +2.9% and −4.2% in the plane and +0.4% along its normal", "values": {"valence_offset_eV": 0.62, "conduction_offset_eV": 0.21, "work_of_separation_J_per_m2": 0.38, "shortest_distance_across_A": 2.77, "interface_dipole_eV": -0.45, "alignment": "staggered (type II), with the lower conduction edge in AgGaSe₂ and the higher valence edge in SnSe"}, "standard_errors": {}, "definitions": {"valence_offset_eV": "The film's valence edge less the substrate's.", "conduction_offset_eV": "The film's conduction edge less the substrate's.", "work_of_separation_J_per_m2": "The energy to part the interface into two relaxed slabs, with the film still strained.", "shortest_distance_across_A": "The shortest distance between an atom of the substrate and one of the film.", "interface_dipole_eV": "How far joining raises the film's levels against the substrate's, from where a common vacuum level puts them."}, "search": ["the learned potential PET-MAD, with D3's dispersion, relaxed 64 placings of 2 pairs of endings, and has a work of separation of 0.38 J/m² for this one", "AgGaSe₂ ends, before relaxing and in one cell of its face, in Ag, Se at 0.7 Å, Ag at 1.3 Å, Se at 2.1 Å", "SnSe ends, before relaxing and in one cell of its face, in Sn, Se at 0.3 Å, Se at 2.7 Å"], "other_endings": ["in the same DFT with AgGaSe₂ ending in Se, Ga at 0.5 Å, Se at 1.2 Å, Ga at 1.8 Å, which ranks 0.05 J/m² behind: valence offset +0.33 eV, conduction offset −0.07 eV, dipole −0.94 eV and work of separation 0.33 J/m², with a bare ionisation energy of 5.99 eV for AgGaSe₂ and Se–Ga nearest across (its joined cell's furthest atom, of Se, moved 1.12 Å)"], "bonding": "shortest distance across 2.77 Å (Sn–Ag, the film's atom first); contacts within 1.17 times their covalent radii and 0.7 Å of both atoms' shortest: Sn–Ag 1.8 per nm² at 2.77–2.88 Å, Se–Ag 0.9 per nm² at 2.79 Å", "structure": {"cell_A": [[5.982, 0.0, 0.0], [-2.991, 18.722, 0.0], [0.0, 0.0, 61.44]], "symbols": "Se Ga Se Ga Se Ag Se Ag Se Ga Se Ga Se Ag Se Ag Se Ga Se Ga Se Ag Se Ag Se Ga Se Ga Se Ag Se Ag Se Ga Se Ga Se Ag Se Ag Se Ga Se Ga Se Ag Se Ag Se Ga Se Ga Se Ag Se Ag Se Ga Se Ga Se Ag Se Ag Se Ga Se Ga Se Ag Se Ag Se Ga Se Ga Se Ag Se Ag Se Ga Se Ga Se Ag Se Ag Se Ga Se Ga Se Ag Se Ag Se Ga Se Ga Se Ag Se Ag Se Ga Se Ga Se Ag Se Ag Se Ga Se Ga Se Ag Se Ag Sn Se Se Sn Sn Se Se Sn Sn Se Se Sn Sn Se Se Sn Sn Se Se Sn Sn Se Se Sn Sn Se Se Sn Sn Se Se Sn Sn Se Se Sn Sn Se Se Sn Sn Se Se Sn Sn Se Se Sn Sn Se Se Sn Sn Se Se Sn Sn Se Se Sn Sn Se Se Sn Sn Se Se Sn Sn Se Se Sn Sn Se Se Sn Sn Se Se Sn Sn Se Se Sn Sn Se Se Sn Sn Se Se Sn Sn Se Se Sn", "substrate_atoms": 120, "positions_from_the_learned_potential_A": [[-1.4, 16.45, 6.78], [-0.35, 18.21, 7.87], [1.62, 14.08, 7.6], [2.99, 15.87, 8.46], [1.63, 17.84, 9.09], [0.16, 13.7, 9.76], [-1.71, 15.42, 10.48], [-0.0, 17.33, 11.1], [1.5, 13.1, 11.95], [2.99, 14.93, 12.45], [1.68, 16.85, 13.1], [-0.0, 12.53, 13.76], [-1.5, 14.36, 14.25], [-0.0, 16.36, 15.07], [-1.68, 18.28, 15.73], [2.99, 13.96, 16.38], [1.5, 15.97, 17.2], [2.99, 17.8, 17.7], [-1.31, 13.47, 18.35], [-0.0, 15.39, 19.01], [-1.5, 17.22, 19.5], [2.99, 12.99, 20.32], [1.31, 14.91, 20.98], [2.99, 16.83, 21.63], [-1.5, 12.59, 22.45], [-0.0, 14.42, 22.95], [-1.31, 16.34, 23.6], [-0.0, 18.26, 24.26], [1.5, 13.85, 24.75], [2.99, 15.86, 25.57], [1.31, 17.77, 26.23], [-0.05, 13.47, 26.85], [-1.49, 15.49, 27.7], [0.02, 17.3, 28.22], [1.69, 12.98, 28.76], [3.02, 14.86, 29.51], [1.59, 16.8, 30.02], [-0.25, 12.91, 30.43], [-2.11, 14.19, 31.6], [-0.12, 15.7, 31.52], [4.58, 3.97, 6.78], [-0.35, 5.73, 7.87], [1.62, 1.6, 7.6], [2.99, 3.38, 8.46], [1.63, 5.36, 9.09], [0.16, 1.22, 9.76], [4.27, 2.93, 10.48], [-0.0, 4.85, 11.1], [1.5, 0.62, 11.95], [2.99, 2.45, 12.45], [1.68, 4.37, 13.1], [-0.0, 0.05, 13.76], [4.49, 1.88, 14.25], [-0.0, 3.88, 15.07], [4.3, 5.8, 15.73], [2.99, 1.48, 16.38], [1.5, 3.49, 17.2], [2.99, 5.32, 17.7], [4.67, 0.99, 18.35], [-0.0, 2.91, 19.01], [4.49, 4.74, 19.5], [2.99, 0.51, 20.32], [1.31, 2.43, 20.98], [2.99, 4.34, 21.63], [4.49, 0.11, 22.45], [-0.0, 1.94, 22.95], [4.67, 3.86, 23.6], [-0.0, 5.78, 24.26], [1.5, 1.37, 24.75], [2.99, 3.37, 25.57], [1.31, 5.29, 26.23], [0.03, 0.93, 26.89], [4.53, 2.98, 27.67], [0.04, 4.79, 28.22], [1.72, 0.52, 28.86], [3.09, 2.44, 29.51], [1.62, 4.33, 30.0], [5.8, 0.46, 30.59], [3.93, 1.84, 31.63], [0.1, 3.24, 31.73], [1.59, 10.21, 6.78], [2.64, 11.97, 7.87], [4.61, 7.84, 7.6], [0.0, 9.62, 8.46], [-1.36, 11.6, 9.09], [3.15, 7.46, 9.76], [1.28, 9.18, 10.48], [2.99, 11.09, 11.1], [4.49, 6.86, 11.95], [-0.0, 8.69, 12.45], [-1.31, 10.61, 13.1], [2.99, 6.29, 13.76], [1.5, 8.12, 14.25], [2.99, 10.12, 15.07], [1.31, 12.04, 15.73], [-0.0, 7.72, 16.38], [-1.5, 9.73, 17.2], [-0.0, 11.56, 17.7], [1.68, 7.23, 18.35], [2.99, 9.15, 19.01], [1.5, 10.98, 19.5], [-0.0, 6.75, 20.32], [4.3, 8.67, 20.98], [-0.0, 10.59, 21.63], [1.5, 6.35, 22.45], [2.99, 8.18, 22.95], [1.68, 10.1, 23.6], [2.99, 12.02, 24.26], [4.49, 7.61, 24.75], [-0.0, 9.62, 25.57], [-1.68, 11.53, 26.23], [3.05, 7.14, 26.91], [1.55, 9.2, 27.63], [3.01, 11.02, 28.2], [4.74, 6.73, 28.86], [0.1, 8.68, 29.46], [-1.42, 10.52, 29.97], [2.78, 6.74, 30.51], [1.01, 8.21, 31.58], [3.28, 9.37, 31.93], [1.47, 4.64, 54.66], [1.27, 1.9, 54.31], [1.76, 5.03, 51.95], [0.95, 1.53, 51.61], [0.56, 3.78, 48.9], [5.72, 0.28, 48.55], [0.24, 3.41, 46.16], [0.06, 0.66, 45.81], [1.46, 4.55, 43.13], [1.28, 1.81, 42.78], [1.78, 4.93, 40.4], [0.96, 1.43, 40.05], [0.59, 3.72, 37.35], [5.79, 0.21, 36.98], [0.19, 3.29, 34.51], [0.08, 0.53, 34.24], [-1.02, 7.76, 54.66], [4.76, 5.02, 54.31], [-0.74, 8.15, 51.95], [4.44, 4.65, 51.61], [4.05, 6.9, 48.9], [3.23, 3.4, 48.55], [3.73, 6.53, 46.16], [3.55, 3.78, 45.81], [-1.04, 7.67, 43.13], [4.77, 4.93, 42.78], [-0.72, 8.05, 40.4], [4.45, 4.55, 40.05], [4.0, 6.79, 37.22], [3.27, 3.36, 37.06], [3.76, 6.51, 34.5], [3.45, 3.72, 34.3], [2.47, 10.88, 54.66], [2.27, 8.14, 54.31], [2.75, 11.27, 51.95], [1.95, 7.77, 51.61], [1.56, 10.02, 48.9], [0.74, 6.52, 48.55], [1.24, 9.65, 46.16], [1.06, 6.9, 45.81], [2.45, 10.79, 43.13], [2.27, 8.05, 42.78], [2.77, 11.17, 40.4], [1.96, 7.67, 40.05], [1.51, 9.97, 37.39], [0.73, 6.44, 37.08], [1.18, 9.52, 34.72], [0.96, 6.75, 34.31], [-0.03, 14.0, 54.66], [-0.22, 11.26, 54.31], [0.26, 14.39, 51.95], [-0.54, 10.89, 51.61], [-0.94, 13.14, 48.9], [4.23, 9.64, 48.55], [-1.26, 12.77, 46.16], [-1.44, 10.02, 45.81], [-0.04, 13.91, 43.13], [-0.22, 11.17, 42.78], [0.28, 14.29, 40.4], [-0.54, 10.79, 40.05], [-0.9, 13.06, 37.34], [4.18, 9.56, 36.95], [-1.21, 12.68, 34.63], [-1.4, 9.99, 34.31], [-2.52, 17.12, 54.66], [3.27, 14.38, 54.31], [-2.23, 17.51, 51.95], [2.95, 14.01, 51.61], [2.55, 16.26, 48.9], [1.74, 12.76, 48.55], [2.23, 15.89, 46.16], [2.05, 13.14, 45.81], [-2.53, 17.03, 43.13], [3.27, 14.29, 42.78], [-2.21, 17.41, 40.4], [2.95, 13.91, 40.05], [2.62, 16.19, 37.33], [1.76, 12.69, 36.98], [2.39, 15.83, 34.62], [2.1, 13.1, 34.22], [3.96, 1.51, 54.66], [0.77, 17.5, 54.31], [4.25, 1.91, 51.95], [0.46, 17.13, 51.61], [3.05, 0.66, 48.9], [-0.76, 15.88, 48.55], [2.73, 0.29, 46.16], [-0.44, 16.26, 45.81], [3.95, 1.43, 43.13], [0.78, 17.41, 42.78], [4.27, 1.81, 40.4], [0.46, 17.03, 40.05], [3.1, 0.6, 37.36], [-0.66, 15.81, 37.01], [2.82, 0.27, 34.65], [-0.3, 16.28, 34.34]], "relaxed_positions_A": [[-1.4, 16.45, 6.78], [-0.35, 18.21, 7.87], [1.62, 14.08, 7.6], [2.99, 15.87, 8.46], [1.63, 17.84, 9.09], [0.16, 13.7, 9.76], [-1.71, 15.42, 10.48], [-0.0, 17.33, 11.1], [1.5, 13.1, 11.95], [2.99, 14.93, 12.45], [1.68, 16.85, 13.1], [0.0, 12.53, 13.76], [-1.5, 14.36, 14.25], [0.0, 16.36, 15.07], [-1.68, 18.28, 15.73], [2.99, 13.96, 16.38], [1.5, 15.97, 17.2], [2.99, 17.8, 17.7], [-1.31, 13.47, 18.35], [0.0, 15.39, 19.01], [-1.5, 17.22, 19.5], [2.99, 12.99, 20.32], [1.31, 14.91, 20.98], [2.99, 16.83, 21.63], [-1.5, 12.59, 22.45], [0.0, 14.42, 22.95], [-1.31, 16.34, 23.6], [0.0, 18.26, 24.26], [1.5, 13.85, 24.75], [2.99, 15.86, 25.57], [1.31, 17.77, 26.23], [-0.06, 13.48, 26.85], [-1.5, 15.5, 27.71], [0.02, 17.3, 28.23], [1.68, 12.98, 28.75], [3.02, 14.87, 29.52], [1.57, 16.79, 30.03], [-0.23, 12.9, 30.43], [-2.13, 14.15, 31.6], [-0.13, 15.67, 31.54], [4.58, 3.97, 6.78], [-0.35, 5.73, 7.87], [1.62, 1.6, 7.6], [2.99, 3.38, 8.46], [1.63, 5.36, 9.09], [0.16, 1.22, 9.76], [4.27, 2.93, 10.48], [-0.0, 4.85, 11.1], [1.5, 0.62, 11.95], [2.99, 2.45, 12.45], [1.68, 4.37, 13.1], [0.0, 0.05, 13.76], [4.49, 1.88, 14.25], [0.0, 3.88, 15.07], [4.3, 5.8, 15.73], [2.99, 1.48, 16.38], [1.5, 3.49, 17.2], [2.99, 5.32, 17.7], [4.67, 0.99, 18.35], [0.0, 2.91, 19.01], [4.49, 4.74, 19.5], [2.99, 0.51, 20.32], [1.31, 2.43, 20.98], [2.99, 4.34, 21.63], [4.49, 0.11, 22.45], [0.0, 1.94, 22.95], [4.67, 3.86, 23.6], [0.0, 5.78, 24.26], [1.5, 1.37, 24.75], [2.99, 3.37, 25.57], [1.31, 5.29, 26.23], [0.02, 0.94, 26.9], [4.53, 2.99, 27.68], [0.04, 4.79, 28.22], [1.72, 0.53, 28.85], [3.09, 2.44, 29.52], [1.62, 4.33, 30.01], [5.81, 0.44, 30.59], [3.93, 1.82, 31.62], [0.1, 3.22, 31.71], [1.59, 10.21, 6.78], [2.64, 11.97, 7.87], [4.61, 7.84, 7.6], [0.0, 9.62, 8.46], [-1.36, 11.6, 9.09], [3.15, 7.46, 9.76], [1.28, 9.18, 10.48], [2.99, 11.09, 11.1], [4.49, 6.86, 11.95], [0.0, 8.69, 12.45], [-1.31, 10.61, 13.1], [2.99, 6.29, 13.76], [1.5, 8.12, 14.25], [2.99, 10.12, 15.07], [1.31, 12.04, 15.73], [0.0, 7.72, 16.38], [-1.5, 9.73, 17.2], [0.0, 11.56, 17.7], [1.68, 7.23, 18.35], [2.99, 9.15, 19.01], [1.5, 10.98, 19.5], [0.0, 6.75, 20.32], [4.3, 8.67, 20.98], [0.0, 10.59, 21.63], [1.5, 6.35, 22.45], [2.99, 8.18, 22.95], [1.68, 10.1, 23.6], [2.99, 12.02, 24.26], [4.49, 7.61, 24.75], [0.0, 9.62, 25.57], [-1.68, 11.53, 26.23], [3.05, 7.14, 26.91], [1.56, 9.19, 27.63], [3.0, 11.03, 28.2], [4.74, 6.74, 28.87], [0.11, 8.68, 29.46], [-1.41, 10.52, 29.94], [2.8, 6.73, 30.54], [1.03, 8.23, 31.58], [3.31, 9.39, 31.92], [1.47, 4.62, 54.66], [1.27, 1.88, 54.31], [1.76, 5.01, 51.95], [0.95, 1.51, 51.61], [0.56, 3.76, 48.89], [5.72, 0.26, 48.54], [0.24, 3.39, 46.16], [0.06, 0.64, 45.81], [1.46, 4.53, 43.13], [1.28, 1.79, 42.78], [1.78, 4.91, 40.4], [0.96, 1.41, 40.04], [0.58, 3.71, 37.34], [5.8, 0.21, 36.98], [0.19, 3.26, 34.5], [0.08, 0.51, 34.26], [-1.02, 7.74, 54.66], [4.76, 5.0, 54.31], [-0.73, 8.13, 51.95], [4.44, 4.63, 51.61], [4.05, 6.88, 48.89], [3.23, 3.39, 48.54], [3.73, 6.51, 46.16], [3.55, 3.76, 45.81], [-1.04, 7.65, 43.13], [4.77, 4.91, 42.78], [-0.72, 8.03, 40.4], [4.45, 4.53, 40.04], [4.01, 6.79, 37.2], [3.27, 3.36, 37.06], [3.77, 6.5, 34.47], [3.45, 3.72, 34.31], [2.47, 10.86, 54.66], [2.27, 8.12, 54.31], [2.75, 11.25, 51.95], [1.95, 7.75, 51.61], [1.56, 10.0, 48.89], [0.74, 6.51, 48.54], [1.24, 9.63, 46.16], [1.06, 6.88, 45.81], [2.45, 10.77, 43.13], [2.27, 8.03, 42.78], [2.77, 11.15, 40.4], [1.96, 7.65, 40.04], [1.51, 9.97, 37.42], [0.74, 6.43, 37.09], [1.16, 9.5, 34.75], [0.94, 6.75, 34.34], [-0.03, 13.98, 54.66], [-0.22, 11.24, 54.31], [0.26, 14.37, 51.95], [-0.54, 10.87, 51.61], [-0.94, 13.12, 48.89], [4.23, 9.63, 48.54], [-1.26, 12.75, 46.16], [-1.44, 10.0, 45.81], [-0.04, 13.89, 43.13], [-0.22, 11.15, 42.78], [0.28, 14.27, 40.4], [-0.54, 10.78, 40.04], [-0.89, 13.07, 37.36], [4.17, 9.55, 36.93], [-1.21, 12.68, 34.65], [-1.41, 10.0, 34.3], [-2.52, 17.1, 54.66], [3.27, 14.36, 54.31], [-2.23, 17.49, 51.95], [2.95, 13.99, 51.61], [2.55, 16.24, 48.89], [1.74, 12.75, 48.54], [2.23, 15.87, 46.16], [2.05, 13.12, 45.81], [-2.53, 17.01, 43.13], [3.27, 14.27, 42.78], [-2.21, 17.39, 40.4], [2.95, 13.9, 40.04], [2.64, 16.2, 37.35], [1.77, 12.68, 36.96], [2.39, 15.82, 34.64], [2.1, 13.1, 34.21], [3.96, 1.5, 54.66], [0.77, 17.49, 54.31], [4.25, 1.89, 51.95], [0.46, 17.11, 51.61], [3.05, 0.64, 48.89], [-0.76, 15.87, 48.54], [2.73, 0.27, 46.16], [-0.44, 16.24, 45.81], [3.95, 1.41, 43.13], [0.78, 17.39, 42.78], [4.27, 1.79, 40.4], [0.46, 17.02, 40.04], [3.12, 0.61, 37.39], [-0.66, 15.81, 37.0], [2.84, 0.27, 34.69], [-0.27, 16.3, 34.34]], "largest_force_eV_per_A": 0.024}, "run_times": ["structure search with the learned potential PET-MAD and D3 (216 atoms): 592 s on 16 vCPUs (AMD EPYC).", "r²SCAN+rVV10 potentials and edges of a bulk crystal in our DFT code, 2 runs (8 atoms): 7 to 18 s each on 16 vCPUs (AMD EPYC, Intel Xeon).", "HSE06 band edges of a bulk crystal in our DFT code, 2 runs (8 atoms): 15 s each on 16 vCPUs (AMD EPYC).", "r²SCAN+rVV10 relaxation of a slab in our DFT code, 2 runs (216 atoms): 860 to 1,047 s each on 60 vCPUs (Intel Xeon).", "r²SCAN+rVV10 single point of a slab in our DFT code, 2 runs (216 atoms): 423 to 425 s each on 60 vCPUs (Intel Xeon).", "r²SCAN+rVV10 relaxation of a slab in our DFT code, 3 runs (96 to 120 atoms): 177 to 261 s each on 16 vCPUs (AMD EPYC).", "r²SCAN+rVV10 single point of a slab in our DFT code, 3 runs (96 to 120 atoms): 112 to 213 s each on 16 vCPUs (AMD EPYC)."]}